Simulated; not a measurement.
{"material": "Cmc2₁ Si₂N₂O(110) on P6₃/mmc InSe(0001)", "family": "junctions of semiconductors and insulators", "design": {"substrate": "InSe", "film": "Si2N2O", "fit": 1}, "method": "One abrupt interface between two stoichiometric slabs in vacuum, at 0 K, with the film strained to the substrate. Indices are on the axes of each space group's standard setting. Each crystal was relaxed beforehand in r²SCAN+rVV10 in VASP. The learned potential PET-MAD ranked its faces and endings, and with D3 chose the arrangement, and but for magnetic metals and some other magnets set the film's thinning and inner displacements and each slab's far face, which DFT holds as they are. r²SCAN+rVV10 in our DFT code (PAW, 480 eV, dipole correction) relaxed up to 6 Å on each side of the interface, and the same atoms of each slab alone, for up to three pairs of endings. The values are those of the pair with the highest work of separation less the cost of its two cuts, which is the potential's less what the bare slabs gain in DFT. Band edges are those of the unstrained bulk crystals in HSE06, plus any spin–orbit shift from r²SCAN in VASP, lined up by the atoms' potentials in each slab's middle, and followed to the interface along any field there.", "check_against_measurements": {"summary": "The valence offsets were compared with published measurements on 103 pairs, whatever face was measured, and the conduction offsets on 40, many of them derived from measured gaps. They were 0.91 and 0.93 eV off (root mean square). Half of the valence offsets were within 0.38 eV, but 19 missed by over 1 eV, and the worst by 3.9 eV. Sorted afterwards, those with a face that is said to be made neutral by a partly filled plane, or with a warning of a field, did no better than predicting no change, and those with a gap of over 6 eV were about 1.2 eV off. The work and the dipole are unchecked. About a fifth of the library was added after this comparison: most of its magnets, ordered alloys and semimetals, every crystal of over 24 atoms, and those with Pr, Nd or a noble gas.", "properties": {"valence offset": {"bar": "missed, with a mean error in a change of 0.92 eV, against a bar of 0.35 and 1.76 for predicting no change", "least_change_taken_as_resolved": "0.95 eV"}, "conduction offset": {"bar": "missed, with a mean error in a change of 0.70 eV, against a bar of 0.35 and 1.42 for predicting no change", "least_change_taken_as_resolved": "0.95 eV"}}}, "warnings": ["Nothing tests how far the two crystals would react in time, or whether this interface could be grown. Other faces, endings or oxygen contents can give very different values."], "substrate": {"formula": "InSe", "space_group": "P6_3/mmc", "lattice_lengths_A": [4.026, 4.026, 16.911], "face": "(0001)", "cells_in_the_ending": 1, "outer_planes_before_relaxing": "Se, In at 1.3 Å", "on_the_relaxed_bare_face": "each element's outermost atom lies at a depth of 0.0 Å for Se and 1.3 Å for In", "hse06_gap_eV": 1.12, "r2scan_rvv10_gap_without_spin_orbit_coupling_eV": 0.81, "spin_orbit_coupling_included": true, "bare_ionisation_energy_eV": 5.69, "bare_electron_affinity_eV": 4.57}, "film": {"formula": "Si2N2O", "space_group": "Cmc2_1", "lattice_lengths_A": [8.874, 5.489, 4.849], "face": "(110)", "cells_in_the_ending": 1, "outer_planes_before_relaxing": "SiN, O at 0.6 Å, N at 1.2 Å, Si₂ at 1.6 Å", "on_the_relaxed_bare_face": "each element's outermost atom lies at a depth of 0.0 Å for N, 0.4 Å for Si and 0.5 Å for O", "note": "The lattice lengths are the unstrained crystal's, and the bare levels the strained film's.", "hse06_gap_eV": 6.65, "r2scan_rvv10_gap_without_spin_orbit_coupling_eV": 5.54, "spin_orbit_coupling_included": false, "bare_ionisation_energy_eV": 7.81, "bare_electron_affinity_eV": 1.16}, "fit": "4 cells of Si₂N₂O(110) on 7 of InSe(0001), with [1-14] along [5-4-10], in 98.2 Å² and 244 atoms; the film is strained by +2.1% and −4.9% in the plane and +0.1% along its normal", "values": {"valence_offset_eV": -0.81, "conduction_offset_eV": 4.72, "work_of_separation_J_per_m2": 0.43, "shortest_distance_across_A": 2.51, "interface_dipole_eV": 1.31, "alignment": "straddling (type I), with the lower conduction edge in InSe and the higher valence edge in InSe"}, "standard_errors": {}, "definitions": {"valence_offset_eV": "The film's valence edge less the substrate's.", "conduction_offset_eV": "The film's conduction edge less the substrate's.", "work_of_separation_J_per_m2": "The energy to part the interface into two relaxed slabs, with the film still strained.", "shortest_distance_across_A": "The shortest distance between an atom of the substrate and one of the film.", "interface_dipole_eV": "How far joining raises the film's levels against the substrate's, from where a common vacuum level puts them."}, "search": ["the learned potential PET-MAD, with D3's dispersion, relaxed 32 placings, and has a work of separation of 0.45 J/m² for this one", "InSe ends, before relaxing and in one cell of its face, in Se, In at 1.3 Å", "Si₂N₂O ends, before relaxing and in one cell of its face, in SiN, O at 0.6 Å, N at 1.2 Å, Si₂ at 1.6 Å"], "other_endings": [], "bonding": "shortest distance across 2.51 Å (Si–Se, the film's atom first); contacts within 1.17 times their covalent radii and 0.7 Å of both atoms' shortest: Si–Se 3.1 per nm² at 2.51–2.67 Å", "structure": {"cell_A": [[-2.013, 10.459, 0.0], [-8.051, -6.973, 0.0], [0.0, 0.0, 56.0]], "symbols": "Se In In Se Se In In Se Se In In Se Se In In Se Se In In Se Se In In Se Se In In Se Se In In Se Se In In Se Se In In Se Se In In Se Se In In Se Se In In Se Se In In Se Se In In Se Se In In Se Se In In Se Se In In Se Se In In Se Se In In Se Se In In Se N Si O N Si Si N O Si N N Si O N Si Si N O Si N N Si O N Si Si N O Si N N Si O N Si Si N O Si N N Si O N Si Si N O Si N N Si O N Si Si N O Si N N Si O N Si Si N O Si N N Si O N Si Si N O Si N N Si O N Si Si N O Si N N Si O N Si Si N O Si N N Si O N Si Si N O Si N N Si O N Si Si N O Si N N Si O N Si Si N O Si N N Si O N Si Si N O Si N N Si O N Si Si N O Si N N Si O N Si Si N O Si N", "substrate_atoms": 84, "positions_from_the_learned_potential_A": [[-6.03, -1.16, 7.2], [-4.02, -2.32, 8.47], [-4.03, -2.32, 11.27], [-6.04, -1.16, 12.54], [-4.03, -2.32, 15.66], [-6.04, -1.16, 16.93], [-6.04, -1.16, 19.72], [-4.03, -2.32, 20.99], [-6.04, -1.16, 24.12], [-4.02, -2.32, 25.38], [-3.93, -2.28, 28.14], [-6.09, -1.24, 29.33], [-8.04, 2.33, 7.2], [-6.03, 1.17, 8.47], [-6.04, 1.16, 11.27], [-8.05, 2.32, 12.54], [-6.04, 1.16, 15.66], [-8.05, 2.32, 16.93], [-8.05, 2.32, 19.72], [-6.04, 1.16, 20.99], [-8.05, 2.32, 24.12], [-6.06, 1.18, 25.37], [-6.15, 1.08, 28.19], [-8.09, 2.48, 29.51], [-4.02, 2.33, 7.2], [-2.01, 1.17, 8.47], [-2.01, 1.16, 11.27], [-4.03, 2.32, 12.54], [-2.01, 1.16, 15.66], [-4.03, 2.32, 16.93], [-4.03, 2.32, 19.72], [-2.01, 1.16, 20.99], [-4.03, 2.32, 24.12], [-2.01, 1.15, 25.36], [-1.83, 1.05, 28.12], [-3.98, 2.08, 29.31], [-6.03, 5.82, 7.2], [-4.02, 4.66, 8.47], [-4.03, 4.65, 11.27], [-6.04, 5.81, 12.54], [-4.03, 4.65, 15.66], [-6.04, 5.81, 16.93], [-6.04, 5.81, 19.72], [-4.03, 4.65, 20.99], [-6.04, 5.81, 24.12], [-4.03, 4.64, 25.38], [-4.08, 4.57, 28.21], [-5.96, 5.88, 29.43], [-8.04, -4.64, 7.2], [-8.05, 4.66, 8.47], [-8.05, 4.65, 11.27], [-8.05, -4.65, 12.54], [-8.05, 4.65, 15.66], [-8.05, -4.65, 16.93], [-8.05, -4.65, 19.72], [-8.05, 4.65, 20.99], [-8.05, -4.65, 24.12], [-8.05, 4.66, 25.4], [-8.0, 4.78, 28.19], [-8.05, -4.65, 29.49], [-2.01, 5.82, 7.2], [-8.05, -2.32, 8.47], [-8.05, -2.32, 11.27], [-2.01, 5.81, 12.54], [-8.05, -2.32, 15.66], [-2.01, 5.81, 16.93], [-2.01, 5.81, 19.72], [-8.05, -2.32, 20.99], [-2.01, 5.81, 24.12], [-8.07, -2.33, 25.35], [-8.03, -2.45, 28.11], [-2.01, 5.72, 29.41], [-2.01, -1.16, 7.2], [-2.01, 8.14, 8.47], [-2.01, 8.13, 11.27], [-2.01, -1.16, 12.54], [-2.01, 8.13, 15.66], [-2.01, -1.16, 16.93], [-2.01, -1.16, 19.72], [-2.01, 8.13, 20.99], [-2.01, -1.16, 24.12], [-2.0, 8.13, 25.41], [-2.01, 8.15, 28.24], [-1.97, -1.18, 29.49], [-2.27, 0.68, 48.8], [-2.4, -0.86, 48.36], [-3.2, 8.56, 48.24], [-3.8, -1.27, 47.55], [-4.14, -2.93, 47.35], [-1.99, 8.56, 47.1], [-4.29, 1.35, 46.82], [-1.67, 0.81, 46.14], [-3.65, 6.69, 45.68], [-2.75, 8.13, 45.63], [-2.12, 10.35, 44.12], [-2.31, 8.67, 44.06], [-3.99, -0.82, 43.57], [-3.6, 8.42, 42.95], [-3.93, 6.79, 42.62], [-2.8, -0.92, 42.46], [-2.05, 0.56, 42.13], [-9.47, 3.52, 41.52], [-4.41, -2.8, 41.02], [-3.52, -1.37, 40.96], [-2.92, 0.86, 39.45], [-3.09, -0.82, 39.39], [-3.76, 8.86, 38.89], [-4.38, -1.07, 38.28], [-4.7, -2.7, 37.95], [-2.57, 8.76, 37.79], [-9.86, 3.27, 37.46], [-2.19, 0.99, 36.85], [-4.18, 6.89, 36.34], [-3.3, 8.33, 36.29], [-0.68, 0.1, 34.75], [-2.84, 8.86, 34.72], [-4.44, -0.58, 34.28], [-4.12, 8.61, 33.58], [-4.47, 6.98, 33.3], [-3.33, -0.72, 33.05], [-2.57, 0.76, 32.67], [-8.02, -6.87, 32.13], [-4.98, -2.46, 32.11], [-4.14, -1.17, 31.65], [-5.79, 6.78, 48.8], [-5.92, 5.24, 48.36], [-4.71, 4.2, 48.24], [-7.32, 4.83, 47.55], [-7.67, 3.17, 47.35], [-3.5, 4.2, 47.1], [-5.8, -3.01, 46.82], [-5.2, 6.91, 46.14], [-5.16, 2.33, 45.68], [-4.26, 3.77, 45.63], [-3.63, 6.0, 44.12], [-3.82, 4.32, 44.06], [-7.51, 5.28, 43.57], [-5.11, 4.06, 42.95], [-5.44, 2.43, 42.62], [-6.32, 5.18, 42.46], [-5.57, 6.66, 42.13], [-2.93, 6.13, 41.52], [-7.94, 3.3, 41.02], [-7.04, 4.73, 40.96], [-4.43, -3.5, 39.45], [-6.61, 5.28, 39.39], [-5.27, 4.51, 38.89], [-7.9, 5.03, 38.28], [-8.22, 3.4, 37.95], [-4.08, 4.4, 37.79], [-3.32, 5.89, 37.46], [-5.71, 7.09, 36.85], [-5.69, 2.53, 36.35], [-4.8, 3.97, 36.3], [-4.16, 6.19, 34.79], [-4.33, 4.49, 34.73], [-6.0, -5.0, 34.33], [-5.62, 4.24, 33.62], [-5.98, 2.61, 33.32], [-6.9, 5.3, 33.11], [-6.13, 6.82, 32.89], [-3.54, 6.26, 32.15], [-8.44, 3.52, 31.83], [-7.64, 4.93, 31.67], [-8.81, -1.94, 48.8], [-0.89, 3.49, 48.36], [-7.72, -4.51, 48.24], [-2.29, 3.08, 47.55], [-2.63, 1.43, 47.35], [-6.52, -4.51, 47.1], [-2.78, 5.71, 46.82], [-8.22, -1.8, 46.14], [-0.13, 0.59, 45.68], [-7.28, -4.94, 45.63], [-6.65, -2.72, 44.12], [-6.84, -4.4, 44.06], [-2.48, 3.54, 43.57], [-8.13, -4.65, 42.95], [-0.41, 0.69, 42.62], [-1.29, 3.44, 42.46], [-8.59, -2.05, 42.13], [-5.95, -2.59, 41.52], [-2.91, 1.56, 41.02], [-2.01, 2.99, 40.96], [-1.41, 5.22, 39.45], [-1.58, 3.54, 39.39], [-8.28, -4.21, 38.89], [-2.87, 3.29, 38.28], [-3.19, 1.65, 37.95], [-7.1, -4.31, 37.79], [-6.34, -2.83, 37.46], [-8.73, -1.62, 36.85], [-0.66, 0.78, 36.33], [-7.83, -4.76, 36.3], [-7.21, -2.54, 34.8], [-7.37, -4.23, 34.72], [-2.95, 3.73, 34.34], [-0.59, 2.5, 33.57], [-0.93, 0.88, 33.23], [-1.86, 3.62, 33.1], [-1.1, 5.13, 32.83], [-6.57, -2.53, 32.22], [-3.46, 1.94, 31.8], [-2.62, 3.31, 31.66], [-7.3, 2.42, 48.8], [-7.43, 0.88, 48.36], [-6.21, -0.16, 48.24], [-8.83, 0.47, 47.55], [-1.13, 5.79, 47.35], [-5.01, -0.15, 47.1], [-9.32, 3.09, 46.82], [-6.71, 2.55, 46.14], [-6.67, -2.02, 45.68], [-5.77, -0.58, 45.63], [-5.14, 1.64, 44.12], [-5.33, -0.04, 44.06], [-9.02, 0.93, 43.57], [-6.62, -0.29, 42.95], [-6.95, -1.93, 42.62], [-7.83, 0.82, 42.46], [-7.08, 2.31, 42.13], [-4.44, 1.77, 41.52], [-1.4, 5.91, 41.02], [-8.55, 0.37, 40.96], [-7.95, 2.6, 39.45], [-8.12, 0.92, 39.39], [-6.78, 0.15, 38.89], [-9.41, 0.67, 38.28], [-1.68, 6.01, 37.95], [-5.59, 0.04, 37.79], [-4.83, 1.53, 37.46], [-7.22, 2.74, 36.85], [-7.2, -1.84, 36.35], [-6.29, -0.41, 36.29], [-5.67, 1.82, 34.8], [-5.83, 0.14, 34.73], [-9.51, 1.12, 34.34], [-7.13, -0.12, 33.61], [-7.54, -1.74, 33.32], [-8.4, 0.97, 33.12], [-7.62, 2.47, 32.87], [-5.03, 1.87, 32.2], [-1.94, 6.22, 31.81], [-9.16, 0.63, 31.68]], "relaxed_positions_A": [[-6.03, -1.16, 7.2], [-4.02, -2.32, 8.47], [-4.03, -2.32, 11.27], [-6.04, -1.16, 12.54], [-4.03, -2.32, 15.66], [-6.04, -1.16, 16.93], [-6.04, -1.16, 19.72], [-4.03, -2.32, 20.99], [-6.04, -1.16, 24.12], [-4.02, -2.32, 25.38], [-3.95, -2.27, 28.15], [-6.1, -1.21, 29.32], [-8.04, 2.33, 7.2], [-6.03, 1.17, 8.47], [-6.04, 1.16, 11.27], [-8.05, 2.32, 12.54], [-6.04, 1.16, 15.66], [-8.05, 2.32, 16.93], [-8.05, 2.32, 19.72], [-6.04, 1.16, 20.99], [-8.05, 2.32, 24.12], [-6.06, 1.17, 25.36], [-6.14, 1.1, 28.15], [-8.08, 2.45, 29.49], [-4.02, 2.33, 7.2], [-2.01, 1.17, 8.47], [-2.01, 1.16, 11.27], [-4.03, 2.32, 12.54], [-2.01, 1.16, 15.66], [-4.03, 2.32, 16.93], [-4.03, 2.32, 19.72], [-2.01, 1.16, 20.99], [-4.03, 2.32, 24.12], [-2.0, 1.16, 25.37], [-1.85, 1.07, 28.13], [-4.0, 2.11, 29.29], [-6.03, 5.82, 7.2], [-4.02, 4.66, 8.47], [-4.03, 4.65, 11.27], [-6.04, 5.81, 12.54], [-4.03, 4.65, 15.66], [-6.04, 5.81, 16.93], [-6.04, 5.81, 19.72], [-4.03, 4.65, 20.99], [-6.04, 5.81, 24.12], [-4.02, 4.64, 25.4], [-4.08, 4.58, 28.21], [-5.99, 5.88, 29.43], [-8.04, -4.64, 7.2], [-8.05, 4.66, 8.47], [-8.05, 4.65, 11.27], [-8.05, -4.65, 12.54], [-8.05, 4.65, 15.66], [-8.05, -4.65, 16.93], [-8.05, -4.65, 19.72], [-8.05, 4.65, 20.99], [-8.05, -4.65, 24.12], [-8.05, 4.66, 25.41], [-8.03, 4.76, 28.21], [-8.05, -4.64, 29.51], [-2.01, 5.82, 7.2], [-8.05, -2.32, 8.47], [-8.05, -2.32, 11.27], [-2.01, 5.81, 12.54], [-8.05, -2.32, 15.66], [-2.01, 5.81, 16.93], [-2.01, 5.81, 19.72], [-8.05, -2.32, 20.99], [-2.01, 5.81, 24.12], [-8.07, -2.33, 25.35], [-8.04, -2.44, 28.11], [-2.01, 5.73, 29.39], [-2.01, -1.16, 7.2], [-2.01, 8.14, 8.47], [-2.01, 8.13, 11.27], [-2.01, -1.16, 12.54], [-2.01, 8.13, 15.66], [-2.01, -1.16, 16.93], [-2.01, -1.16, 19.72], [-2.01, 8.13, 20.99], [-2.01, -1.16, 24.12], [-2.0, 8.13, 25.42], [-2.02, 8.16, 28.25], [-1.98, -1.17, 29.5], [-2.27, 0.69, 48.81], [-2.39, -0.85, 48.38], [-3.19, 8.57, 48.25], [-3.79, -1.27, 47.56], [-4.14, -2.92, 47.36], [-1.99, 8.57, 47.11], [-4.29, 1.36, 46.83], [-1.67, 0.82, 46.15], [-3.64, 6.7, 45.7], [-2.74, 8.14, 45.64], [-2.12, 10.36, 44.13], [-2.31, 8.68, 44.07], [-3.99, -0.81, 43.58], [-3.6, 8.43, 42.96], [-3.92, 6.8, 42.64], [-2.8, -0.91, 42.47], [-2.04, 0.57, 42.15], [-9.46, 3.52, 41.54], [-4.41, -2.79, 41.03], [-3.51, -1.36, 40.97], [-2.91, 0.87, 39.47], [-3.08, -0.81, 39.41], [-3.75, 8.87, 38.91], [-4.37, -1.06, 38.29], [-4.7, -2.7, 37.97], [-2.56, 8.77, 37.8], [-9.86, 3.28, 37.48], [-2.19, 1.0, 36.87], [-4.17, 6.9, 36.36], [-3.29, 8.34, 36.3], [-0.67, 0.11, 34.76], [-2.83, 8.87, 34.73], [-4.44, -0.58, 34.28], [-4.1, 8.62, 33.58], [-4.45, 6.98, 33.31], [-3.33, -0.72, 33.06], [-2.56, 0.77, 32.69], [-8.03, -6.85, 32.13], [-4.97, -2.45, 32.11], [-4.13, -1.16, 31.64], [-5.79, 6.79, 48.81], [-5.91, 5.25, 48.38], [-4.7, 4.21, 48.25], [-7.32, 4.84, 47.56], [-7.66, 3.18, 47.36], [-3.5, 4.21, 47.11], [-5.8, -3.0, 46.83], [-5.19, 6.92, 46.15], [-5.15, 2.34, 45.7], [-4.25, 3.78, 45.64], [-3.63, 6.01, 44.13], [-3.82, 4.33, 44.07], [-7.51, 5.29, 43.58], [-5.11, 4.07, 42.96], [-5.43, 2.44, 42.64], [-6.32, 5.19, 42.47], [-5.57, 6.67, 42.15], [-2.92, 6.14, 41.54], [-7.93, 3.31, 41.03], [-7.03, 4.74, 40.97], [-4.42, -3.49, 39.47], [-6.61, 5.29, 39.41], [-5.26, 4.52, 38.91], [-7.89, 5.04, 38.29], [-8.22, 3.41, 37.97], [-4.07, 4.41, 37.8], [-3.32, 5.9, 37.48], [-5.71, 7.1, 36.87], [-5.68, 2.54, 36.37], [-4.79, 3.97, 36.31], [-4.15, 6.2, 34.79], [-4.32, 4.5, 34.74], [-5.99, -4.99, 34.32], [-5.6, 4.25, 33.61], [-5.97, 2.62, 33.34], [-6.89, 5.32, 33.11], [-6.11, 6.83, 32.89], [-3.53, 6.27, 32.15], [-8.44, 3.56, 31.89], [-7.63, 4.94, 31.66], [-8.81, -1.93, 48.81], [-0.88, 3.5, 48.38], [-7.72, -4.5, 48.25], [-2.28, 3.09, 47.56], [-2.63, 1.44, 47.36], [-6.52, -4.5, 47.11], [-2.78, 5.72, 46.83], [-8.21, -1.79, 46.15], [-0.12, 0.6, 45.7], [-7.27, -4.93, 45.64], [-6.65, -2.71, 44.13], [-6.84, -4.39, 44.07], [-2.48, 3.55, 43.58], [-8.13, -4.64, 42.96], [-0.4, 0.7, 42.64], [-1.29, 3.45, 42.47], [-8.58, -2.04, 42.15], [-5.94, -2.58, 41.54], [-2.9, 1.57, 41.03], [-2.0, 3.0, 40.97], [-1.4, 5.23, 39.47], [-1.57, 3.54, 39.41], [-8.28, -4.2, 38.91], [-2.86, 3.29, 38.29], [-3.19, 1.66, 37.97], [-7.09, -4.3, 37.8], [-6.34, -2.82, 37.48], [-8.73, -1.61, 36.87], [-0.66, 0.79, 36.35], [-7.82, -4.75, 36.3], [-7.2, -2.53, 34.8], [-7.36, -4.22, 34.73], [-2.94, 3.74, 34.33], [-0.58, 2.52, 33.57], [-0.93, 0.89, 33.25], [-1.84, 3.63, 33.1], [-1.09, 5.14, 32.82], [-6.56, -2.51, 32.22], [-3.45, 1.96, 31.85], [-2.6, 3.32, 31.65], [-7.3, 2.43, 48.81], [-7.42, 0.89, 48.38], [-6.21, -0.15, 48.25], [-8.83, 0.48, 47.56], [-1.12, 5.8, 47.36], [-5.01, -0.15, 47.11], [-9.32, 3.1, 46.83], [-6.7, 2.56, 46.15], [-6.66, -2.02, 45.7], [-5.76, -0.58, 45.64], [-5.14, 1.65, 44.13], [-5.33, -0.03, 44.07], [-9.02, 0.94, 43.58], [-6.62, -0.28, 42.96], [-6.94, -1.92, 42.64], [-7.83, 0.83, 42.47], [-7.08, 2.32, 42.15], [-4.43, 1.78, 41.54], [-1.39, 5.92, 41.03], [-8.54, 0.38, 40.97], [-7.94, 2.61, 39.47], [-8.12, 0.93, 39.41], [-6.77, 0.16, 38.91], [-9.4, 0.68, 38.29], [-1.68, 6.02, 37.97], [-5.58, 0.05, 37.8], [-4.83, 1.54, 37.48], [-7.22, 2.75, 36.87], [-7.2, -1.83, 36.36], [-6.29, -0.4, 36.3], [-5.67, 1.83, 34.81], [-5.83, 0.14, 34.74], [-9.5, 1.13, 34.33], [-7.12, -0.11, 33.61], [-7.52, -1.73, 33.33], [-8.39, 0.99, 33.12], [-7.61, 2.49, 32.89], [-5.03, 1.89, 32.2], [-1.93, 6.25, 31.84], [-9.14, 0.65, 31.66]], "largest_force_eV_per_A": 0.079}, "run_times": ["structure search with the learned potential PET-MAD and D3 (244 atoms): 604 s on 16 vCPUs (Intel Xeon).", "r²SCAN+rVV10 potentials and edges of a bulk crystal in our DFT code, 2 runs (8 to 10 atoms): 8 to 12 s each on 16 vCPUs (AMD EPYC, Intel Xeon).", "HSE06 band edges of a bulk crystal in our DFT code, 2 runs (8 to 10 atoms): 7 to 14 s each on 16 vCPUs (AMD EPYC, Intel Xeon).", "r²SCAN+rVV10 relaxation of a slab in our DFT code, 3 runs (84 to 244 atoms): 106 to 2,266 s each on 16 vCPUs (Intel Xeon).", "r²SCAN+rVV10 single point of a slab in our DFT code, 3 runs (84 to 244 atoms): 71 to 302 s each on 16 vCPUs (Intel Xeon)."]}